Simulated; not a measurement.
{"series": "Clean interfaces of conductors with two sheets of graphene", "what_changes": "the wire, with the strain and turn that fit the partner to it", "about": "These values are gathered from the members' own records, and the series may have further members that aren't given here. A pair of members is compared in the methods that have both. The methods disagree on it if two put it in opposite orders, each by more than any stated margin, and it's otherwise too close to tell if one is within that margin. Signs are counted likewise. A percentage is null where the mean size is within the margin. Agreement between methods doesn't show that they're right.", "quantities": [{"quantity": "the work of adhesion, in J/m²", "methods_and_checks": ["The other methods are single points on those structures, scaled to their own volumes of the wire. This sort missed its lab check, of works of adhesion. Differences between pairs were off by 1.35 J/m², or 143% of their measured size. Ours was the weakest of the one to three interfaces that we calculated for a pair. Those are at 0 K, and their bare faces can be far more reactive than real ones, while most measurements were made hot."], "members": [{"member": "coincidence interface of Al3Sc(111) with two sheets of graphene", "r²SCAN+rVV10": 0.34, "r²SCAN": 0.07, "rev-vdW-DF2": 0.33, "RPBE+D4": 0.31}, {"member": "coincidence interface of Al-terminated θ-CuAl2(001) with two sheets of graphene", "note": "The partner is strained by up to 3.5%, which a thick film wouldn't be. The searches didn't all end on one form, so a lower one may have been missed. For the superlattice the DFT code warned of dispersion_reference_change (in RPBE+D4). For the parted cell the DFT code warned of dispersion_reference_change (in RPBE+D4). For the cell that is parted in the wire the DFT code warned of dispersion_reference_change (in RPBE+D4).", "r²SCAN+rVV10": 0.35, "r²SCAN": 0.07, "rev-vdW-DF2": 0.34, "RPBE+D4": 0.37}, {"member": "coincidence interface of NiAl(110) with two sheets of graphene", "note": "For the cell that is parted in the wire the DFT code warned of dispersion_reference_change (in RPBE+D4).", "r²SCAN+rVV10": 0.39, "r²SCAN": 0.08, "rev-vdW-DF2": 0.34, "RPBE+D4": 0.43}, {"member": "coincidence interface of Si-terminated CoSi2(111) with two sheets of graphene", "r²SCAN+rVV10": 0.4, "r²SCAN": 0.09, "rev-vdW-DF2": 0.34, "RPBE+D4": 0.39}, {"member": "coincidence interface of Pnma NiSi(010) with two sheets of graphene", "note": "The searches didn't all end on one form, so a lower one may have been missed.", "r²SCAN+rVV10": 0.42, "r²SCAN": 0.09, "rev-vdW-DF2": 0.33, "RPBE+D4": 0.42}, {"member": "coincidence interface of B20 CoSi(001) with two sheets of graphene", "note": "The superlattice has an electronic state 0.74 eV below the one in which it was relaxed. The works take that state, with no new relaxation. For the superlattice the DFT code warned of lost_moment (in rev-vdW-DF2 and RPBE+D4) and unconfirmed_state (in r²SCAN). For the parted cell the DFT code warned of lost_moment (in rev-vdW-DF2 and RPBE+D4). For the cell that is parted in the wire the DFT code warned of changed_order (in r²SCAN+rVV10, r²SCAN, rev-vdW-DF2 and RPBE+D4), lost_moment (in rev-vdW-DF2 and RPBE+D4) and unconfirmed_state (in r²SCAN+rVV10 and r²SCAN).", "r²SCAN+rVV10": 0.43, "r²SCAN": 0.05, "rev-vdW-DF2": 0.42, "RPBE+D4": 0.57}, {"member": "coincidence interface of C54 TiSi2(001) with two sheets of graphene", "note": "The partner is strained by up to 3.4%, which a thick film wouldn't be. The searches didn't all end on one form, so a lower one may have been missed. For the cell that is parted in the wire the DFT code warned of dispersion_reference_change (in RPBE+D4). ", "r²SCAN+rVV10": 0.44, "r²SCAN": 0.07, "rev-vdW-DF2": 0.43, "RPBE+D4": 0.33}, {"member": "coincidence interface of tetragonal MoSi2(110) with two sheets of graphene", "note": "For the cell that is parted in the wire the DFT code warned of dispersion_reference_change (in RPBE+D4) and lost_moment (in r²SCAN+rVV10, r²SCAN, rev-vdW-DF2 and RPBE+D4).", "r²SCAN+rVV10": 0.48, "r²SCAN": 0.1, "rev-vdW-DF2": 0.42, "RPBE+D4": 0.59}, {"member": "coincidence interface of Cu(111) with two sheets of graphene", "r²SCAN+rVV10": 0.49, "r²SCAN": 0.11, "rev-vdW-DF2": 0.37, "RPBE+D4": 0.7}, {"member": "coincidence interface of Ir(111) with two sheets of graphene", "note": "For the cell that is parted in the wire the DFT code warned of dispersion_reference_change (in RPBE+D4), lost_moment (in rev-vdW-DF2 and RPBE+D4) and unconfirmed_state (in RPBE+D4).", "r²SCAN+rVV10": 0.58, "r²SCAN": 0.13, "rev-vdW-DF2": 0.42, "RPBE+D4": 0.75}, {"member": "coincidence interface of Rh(111) with two sheets of graphene", "note": "For the superlattice the DFT code warned of dispersion_reference_change (in RPBE+D4) and unconfirmed_nonmagnetic_state (in r²SCAN). For the parted cell the DFT code warned of dispersion_reference_change (in RPBE+D4). For the cell that is parted in the wire the DFT code warned of dispersion_reference_change (in RPBE+D4).", "r²SCAN+rVV10": 0.61, "r²SCAN": 0.12, "rev-vdW-DF2": 0.44, "RPBE+D4": 1.0}, {"member": "coincidence interface of Ru(0001) with two sheets of graphene", "note": "The searches didn't all end on one form, so a lower one may have been missed. For the superlattice the DFT code warned of dispersion_reference_change (in RPBE+D4). For the cell that is parted in the wire the DFT code warned of changed_order (in r²SCAN+rVV10) and lost_moment (in rev-vdW-DF2).", "r²SCAN+rVV10": 0.72, "r²SCAN": 0.11, "rev-vdW-DF2": 0.57, "RPBE+D4": 0.88}, {"member": "coherent interface of hcp Co(0001) with two sheets of graphene"}, {"member": "coincidence interface of Mo(110) with two sheets of graphene", "note": "The searches didn't all end on one form, so a lower one may have been missed. For the superlattice the DFT code warned of dispersion_reference_change (in RPBE+D4). For the parted cell the DFT code warned of dispersion_reference_change (in RPBE+D4). For the cell that is parted in the wire the DFT code warned of dispersion_reference_change (in RPBE+D4) and unconfirmed_nonmagnetic_state (in r²SCAN+rVV10).", "r²SCAN+rVV10": 0.99, "r²SCAN": 0.4, "rev-vdW-DF2": 0.89, "RPBE+D4": 1.18}]}]}